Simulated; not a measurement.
{"material": "R32 Ni₃Se₂(01-12) on R-3m B(11-20)", "family": "metals on semiconductors and insulators", "design": {"substrate": "B", "film": "Ni3Se2", "fit": 1}, "method": "One abrupt interface between two stoichiometric slabs in vacuum, at 0 K, with the film strained to the substrate. Indices are on the axes of each space group's standard setting. Each crystal was relaxed beforehand in r²SCAN+rVV10 in VASP. The learned potential PET-MAD ranked its faces and endings, and with D3 chose the arrangement, and but for magnetic metals and some other magnets set the film's thinning and inner displacements and each slab's far face, which DFT holds as they are. r²SCAN+rVV10 in our DFT code (PAW, 480 eV, dipole correction) relaxed up to 6 Å on each side of the interface, and the same atoms of each slab alone, for up to three pairs of endings. The values are those of the pair with the highest work of separation less the cost of its two cuts, which is the potential's less what the bare slabs gain in DFT. Band edges are those of the unstrained bulk crystals in HSE06, plus any spin–orbit shift from r²SCAN in VASP, lined up by the atoms' potentials in each slab's middle, and followed to the interface along any field there.", "check_against_measurements": {"summary": "The barriers were compared with published measurements on 249 pairs, whatever face was measured and with a pair's two barriers related by its measured gap, and were 0.45 eV off for electrons and 0.53 for holes (root mean square), with the largest misses on wide gaps. Their differences between two substrates under one metal beat predicting none, though for electrons only narrowly without the gaps of over 5 eV, but those between two metals on one substrate didn't: they were 0.44 eV off against 0.38, though 70% of those measured at 0.2 eV or more had the right sign. The works were compared with those of 62 pairs, mostly from liquid drops on ceramics or glass and then raised by 28% (the median by which the solid metals' calculated surface energies exceed their liquids' measured surface tensions), and were 0.76 J/m² too high on average, most of all on nitrides, SiC and diamond, and their differences were worse than predicting none (1.04 against 0.54 J/m²). The dipole is unchecked. Where two metals' barriers were calculated to differ by 0.65 eV or more, the measured difference was typically a third of that, so a ranking of metals is the calculation's, and may not hold in real contacts. The 25 electron barriers that were calculated at 0.6 eV or less, with 1.5 eV or more for holes, were 0.5 eV too low on average. About a fifth of the library was added after this comparison: most of its magnets, ordered alloys and semimetals, every crystal of over 24 atoms, and those with Pr, Nd or a noble gas. Eleven electron barriers with those metals, seven of them Cr's, were then 0.77 eV off, or 0.43 without Cr on BN, which was 2.2 eV too low. Three more were stopped unfinished.", "properties": {"electron barrier": {"bar": "missed, with an error in a change of substrate of 0.63 eV, against a bar of 0.40 and 1.31 for predicting no change", "least_change_taken_as_resolved": "0.65 eV"}, "hole barrier": {"bar": "missed, with an error in a change of substrate of 0.80 eV, against a bar of 0.40 and 1.71 for predicting no change", "least_change_taken_as_resolved": "0.8 eV"}}, "failed": {"a barrier's change between two metals on one substrate": "an error of 0.44 eV, against a bar of 0.40 and 0.38 for predicting no change", "work of separation": "an error in a change of 1.04 J/m², against a bar of 0.45 and 0.54 for predicting no change"}}, "known_limit": "Against measurements of liquid metals on crystals with a gap, this method's works of separation did worse than predicting no change. They are those of ideal, clean faces, and can be many times the measured ones, above all on diamond, SiC and nitrides. Our DFT code often warns that a k-mesh, which is shifted off Γ, lacks the crystal's symmetry. For 107 bulk crystals with that warning, the HSE06 gaps were within 0.1 eV of VASP's. Its effect on the slabs is untested.", "warnings": ["Nothing tests how far the two crystals would react in time, or whether this interface could be grown. Other faces, endings or oxygen contents can give very different values."], "caution": "Some of these results are doubtful; see the notes after them.", "substrate": {"formula": "B", "space_group": "R-3m", "lattice_lengths_A": [4.896, 4.896, 12.508], "face": "(11-20)", "cells_in_the_ending": 1, "outer_planes_before_relaxing": "B₂, B₂ at 0.6 Å, B₄ at 1.4 Å, B₄ at 2.4 Å (the cut goes through a plane of B₄, and leaves it partly filled, with B₂)", "hse06_gap_eV": 2.05, "r2scan_rvv10_gap_without_spin_orbit_coupling_eV": 1.59, "spin_orbit_coupling_included": false, "bare_ionisation_energy_eV": 4.12, "bare_electron_affinity_eV": 2.07}, "film": {"formula": "Ni3Se2", "space_group": "R32", "lattice_lengths_A": [5.96, 5.96, 7.173], "face": "(01-12)", "cells_in_the_ending": 1, "outer_planes_before_relaxing": "Se, Ni at 0.8 Å, Ni at 1.5 Å, Ni at 2.3 Å (the cut goes through a plane of Se₂, and leaves it partly filled, with Se)", "on_the_relaxed_bare_face": "each element's outermost atom lies at a depth of 0.0 Å for Se and 0.8 Å for Ni", "note": "The lattice lengths are the unstrained crystal's, and the bare levels the strained film's.", "bare_work_function_eV": 4.88}, "fit": "3 cells of Ni₃Se₂(01-12) on 2 of B(11-20), with [2-201] along [2-201], in 70.7 Å² and 228 atoms; the film is strained by −1.0% and −4.7% in the plane and +3.0% along its normal", "values": {"electron_barrier_eV": 2.13, "hole_barrier_eV": -0.08, "work_of_separation_J_per_m2": 2.41, "shortest_distance_across_A": 1.98, "interface_dipole_eV": 0.68}, "standard_errors": {"electron_barrier_eV": 0.2, "hole_barrier_eV": 0.2, "interface_dipole_eV": 0.2}, "definitions": {"electron_barrier_eV": "The substrate's conduction edge less the Fermi level.", "hole_barrier_eV": "The Fermi level less the substrate's valence edge.", "work_of_separation_J_per_m2": "The energy to part the interface into two relaxed slabs, with the film still strained.", "shortest_distance_across_A": "The shortest distance between an atom of the substrate and one of the film.", "interface_dipole_eV": "How far joining raises the film's levels against the substrate's, from where a common vacuum level puts them.", "standard_errors": "Rough allowances for tied endings, a field in a slab, charge in r²SCAN's bands or a semimetal's gap on the k-mesh. They aren't statistical, and leave out the method's own error."}, "search": ["the learned potential PET-MAD, with D3's dispersion, relaxed 32 placings, and has a work of separation of 2.97 J/m² for this one", "B ends, before relaxing and in one cell of its face, in B₂, B₂ at 0.6 Å, B₄ at 1.4 Å, B₄ at 2.4 Å (the cut goes through a plane of B₄, and leaves it partly filled, with B₂)", "Ni₃Se₂ ends, before relaxing and in one cell of its face, in Se, Ni at 0.8 Å, Ni at 1.5 Å, Ni at 2.3 Å (the cut goes through a plane of Se₂, and leaves it partly filled, with Se)", "Ni₃Se₂ is chiral, and the search may have laid it in either hand"], "other_endings": [], "bonding": "shortest distance across 1.98 Å (Se–B, the film's atom first); contacts within 1.17 times their covalent radii and 0.7 Å of both atoms' shortest: Se–B 4.2 per nm² at 1.98–2.06 Å, Ni–B 19.8 per nm² at 2.02–2.43 Å", "structure": {"cell_A": [[0.279, 7.019, 0.0], [-10.075, 0.0, 0.0], [0.0, 0.0, 43.2]], "symbols": "B B B B B B B B B B B B B B B B B B B B B B B B B B B B B B B B B B B B B B B B B B B B B B B B B B B B B B B B B B B B B B B B B B B B B B B B B B B B B B B B B B B B B B B B B B B B B B B B B B B B B B B B B B B B B B B B B B B B B B B B B B B B B B B B B B B B B B B B B B B B B B B B B B B B B B B B B B B B B B B B B B B B B B B B Se Ni Ni Ni Se Se Ni Ni Ni Se Se Ni Ni Ni Se Se Ni Ni Ni Se Se Ni Ni Ni Se Se Ni Ni Ni Se Se Ni Ni Ni Se Se Ni Ni Ni Se Se Ni Ni Ni Se Se Ni Ni Ni Se Se Ni Ni Ni Se Se Ni Ni Ni Se", "substrate_atoms": 168, "positions_from_the_learned_potential_A": [[-4.2, 3.04, 6.81], [-0.55, 3.97, 6.81], [-0.55, 2.41, 7.33], [-4.21, 4.59, 7.34], [-3.18, 3.44, 8.13], [-1.57, 3.57, 8.13], [-0.63, 5.17, 8.16], [-4.12, 1.84, 8.16], [-4.07, 4.7, 9.01], [-0.68, 2.31, 9.01], [-1.49, 6.45, 9.01], [-3.27, 0.56, 9.01], [-0.59, 4.02, 9.55], [-4.16, 2.99, 9.56], [-3.07, 5.89, 9.62], [-1.68, 1.13, 9.62], [-0.56, 6.93, 10.51], [-4.2, 0.08, 10.51], [-3.18, 1.53, 10.51], [-1.58, 5.48, 10.51], [-1.67, 1.17, 11.38], [-3.09, 5.85, 11.38], [-4.18, 2.99, 11.5], [-0.58, 4.03, 11.5], [-3.24, 0.52, 11.94], [-1.52, 6.5, 11.94], [-0.7, 2.33, 12.08], [-4.06, 4.69, 12.08], [-3.21, 3.44, 12.95], [-1.55, 3.58, 12.95], [-0.54, 5.06, 12.95], [-4.21, 1.96, 12.95], [-4.06, 4.69, 13.82], [-0.7, 2.33, 13.82], [-1.52, 6.5, 13.95], [-3.24, 0.52, 13.95], [-0.58, 4.03, 14.39], [-4.18, 2.99, 14.39], [-3.08, 5.84, 14.52], [-1.68, 1.18, 14.52], [-0.55, 6.95, 15.4], [-4.21, 0.07, 15.4], [-3.2, 1.55, 15.4], [-1.56, 5.47, 15.4], [-1.68, 1.18, 16.27], [-3.08, 5.84, 16.27], [-4.18, 2.99, 16.4], [-0.58, 4.03, 16.4], [-3.24, 0.52, 16.84], [-1.52, 6.5, 16.84], [-0.7, 2.33, 16.97], [-4.06, 4.69, 16.97], [-3.21, 3.44, 17.84], [-1.55, 3.58, 17.84], [-0.54, 5.06, 17.84], [-4.21, 1.96, 17.84], [-4.06, 4.69, 18.72], [-0.7, 2.33, 18.72], [-1.52, 6.5, 18.85], [-3.24, 0.52, 18.85], [-0.6, 4.02, 19.28], [-4.16, 3.0, 19.28], [-3.09, 5.85, 19.42], [-1.66, 1.17, 19.42], [-0.57, 6.94, 20.29], [-4.19, 0.09, 20.29], [-3.17, 1.55, 20.28], [-1.58, 5.48, 20.29], [-1.68, 1.15, 21.17], [-3.08, 5.88, 21.18], [-4.15, 3.01, 21.22], [-0.59, 4.04, 21.27], [-3.27, 0.59, 21.78], [-1.47, 6.45, 21.79], [-0.7, 2.32, 21.84], [-4.1, 4.69, 21.78], [-3.22, 3.48, 22.68], [-1.52, 3.6, 22.74], [-0.59, 5.16, 22.67], [-4.12, 1.92, 22.64], [-4.26, 4.72, 23.5], [-0.56, 2.35, 23.56], [-0.52, 4.02, 24.19], [-4.14, 3.02, 24.15], [-9.24, 3.04, 6.81], [-5.59, 3.97, 6.81], [-5.59, 2.41, 7.33], [-9.24, 4.59, 7.34], [-8.22, 3.44, 8.13], [-6.61, 3.57, 8.13], [-5.67, 5.17, 8.16], [-9.16, 1.84, 8.16], [-9.11, 4.7, 9.01], [-5.72, 2.31, 9.01], [-6.52, 6.45, 9.01], [-8.31, 0.56, 9.01], [-5.63, 4.02, 9.55], [-9.2, 2.99, 9.56], [-8.11, 5.89, 9.62], [-6.72, 1.13, 9.62], [-5.6, 6.93, 10.51], [-9.23, 0.08, 10.51], [-8.21, 1.53, 10.51], [-6.62, 5.48, 10.51], [-6.7, 1.17, 11.38], [-8.13, 5.85, 11.38], [-9.22, 2.99, 11.5], [-5.62, 4.03, 11.5], [-8.28, 0.52, 11.94], [-6.56, 6.5, 11.94], [-5.74, 2.33, 12.08], [-9.09, 4.69, 12.08], [-8.25, 3.44, 12.95], [-6.59, 3.58, 12.95], [-5.58, 5.06, 12.95], [-9.25, 1.96, 12.95], [-9.09, 4.69, 13.82], [-5.74, 2.33, 13.82], [-6.56, 6.5, 13.95], [-8.28, 0.52, 13.95], [-5.62, 4.03, 14.39], [-9.22, 2.99, 14.39], [-8.12, 5.84, 14.52], [-6.71, 1.18, 14.52], [-5.59, 6.95, 15.4], [-9.25, 0.07, 15.4], [-8.24, 1.55, 15.4], [-6.59, 5.47, 15.4], [-6.71, 1.18, 16.27], [-8.12, 5.84, 16.27], [-9.22, 2.99, 16.4], [-5.62, 4.03, 16.4], [-8.28, 0.52, 16.84], [-6.56, 6.5, 16.84], [-5.74, 2.33, 16.97], [-9.09, 4.69, 16.97], [-8.25, 3.44, 17.84], [-6.59, 3.58, 17.84], [-5.58, 5.06, 17.84], [-9.25, 1.96, 17.84], [-9.09, 4.69, 18.72], [-5.74, 2.33, 18.72], [-6.56, 6.5, 18.85], [-8.28, 0.52, 18.85], [-5.64, 4.0, 19.27], [-9.2, 3.01, 19.28], [-8.13, 5.85, 19.4], [-6.69, 1.17, 19.41], [-5.59, 6.92, 20.28], [-9.25, 0.08, 20.28], [-8.2, 1.55, 20.26], [-6.62, 5.44, 20.25], [-6.69, 1.12, 21.18], [-8.11, 5.85, 21.13], [-9.21, 3.03, 21.23], [-5.63, 3.96, 21.22], [-8.31, 0.52, 21.69], [-6.51, 6.4, 21.75], [-5.69, 2.28, 21.86], [-9.11, 4.72, 21.81], [-8.24, 3.47, 22.65], [-6.58, 3.52, 22.68], [-5.69, 5.08, 22.56], [-9.22, 1.96, 22.62], [-9.13, 4.73, 23.54], [-5.65, 2.29, 23.64], [-5.71, 4.03, 24.1], [-9.11, 3.0, 24.12], [-7.75, 4.25, 36.39], [-9.07, 5.85, 35.49], [-1.15, 5.05, 34.68], [-7.3, 5.0, 34.1], [-9.7, 2.14, 33.41], [-9.4, 5.55, 33.21], [-0.79, 3.9, 32.52], [-9.71, 0.39, 31.8], [-9.23, 2.74, 31.06], [-7.94, 4.52, 30.34], [-1.22, 3.29, 30.22], [-9.14, 6.26, 29.52], [-1.23, 5.1, 28.72], [-7.48, 5.15, 28.05], [-9.66, 2.28, 27.24], [-9.6, 5.66, 27.23], [-0.8, 4.01, 26.28], [-6.36, 5.11, 25.68], [-7.55, 1.11, 23.43], [-1.47, 0.97, 24.63], [-0.94, 6.59, 36.39], [-2.54, 1.17, 35.49], [-4.69, 0.37, 34.68], [-0.77, 0.32, 34.1], [-2.89, 4.48, 33.41], [-2.87, 0.87, 33.21], [-4.06, 6.24, 32.52], [-2.9, 2.73, 31.8], [-2.42, 5.08, 31.06], [-1.13, 6.86, 30.34], [-4.48, 5.63, 30.22], [-2.61, 1.6, 29.52], [-4.82, 0.44, 28.8], [-0.92, 0.48, 28.07], [-2.92, 4.42, 27.09], [-3.07, 0.84, 27.36], [-4.22, 6.24, 26.59], [-9.62, 0.45, 25.86], [-2.48, 4.44, 24.56], [-3.78, 6.49, 24.4], [-4.49, 1.91, 36.39], [-5.81, 3.51, 35.49], [-7.96, 2.71, 34.68], [-4.04, 2.66, 34.1], [-6.15, 6.82, 33.41], [-6.13, 3.21, 33.21], [-7.6, 1.56, 32.52], [-6.17, 5.07, 31.8], [-5.96, 0.4, 31.06], [-4.68, 2.18, 30.34], [-8.03, 0.95, 30.22], [-5.86, 3.94, 29.48], [-7.97, 2.78, 28.73], [-4.24, 2.75, 27.98], [-6.29, 7.01, 27.28], [-6.29, 3.37, 27.11], [-7.9, 2.27, 25.61], [-2.9, 2.45, 25.76], [-5.86, 0.82, 25.11], [-8.05, 6.17, 24.5]], "relaxed_positions_A": [[-4.2, 3.04, 6.81], [-0.55, 3.97, 6.81], [-0.55, 2.41, 7.33], [-4.21, 4.59, 7.34], [-3.18, 3.44, 8.13], [-1.57, 3.57, 8.13], [-0.63, 5.17, 8.16], [-4.12, 1.84, 8.16], [-4.07, 4.7, 9.01], [-0.68, 2.31, 9.01], [-1.49, 6.45, 9.01], [-3.27, 0.56, 9.01], [-0.59, 4.02, 9.55], [-4.16, 2.99, 9.56], [-3.07, 5.89, 9.62], [-1.68, 1.13, 9.62], [-0.56, 6.93, 10.51], [-4.2, 0.08, 10.51], [-3.18, 1.53, 10.51], [-1.58, 5.48, 10.51], [-1.67, 1.17, 11.38], [-3.09, 5.85, 11.38], [-4.18, 2.99, 11.5], [-0.58, 4.03, 11.5], [-3.24, 0.52, 11.94], [-1.52, 6.5, 11.94], [-0.7, 2.33, 12.08], [-4.06, 4.69, 12.08], [-3.21, 3.44, 12.95], [-1.55, 3.58, 12.95], [-0.54, 5.06, 12.95], [-4.21, 1.96, 12.95], [-4.06, 4.69, 13.82], [-0.7, 2.33, 13.82], [-1.52, 6.5, 13.95], [-3.24, 0.52, 13.95], [-0.58, 4.03, 14.39], [-4.18, 2.99, 14.39], [-3.08, 5.84, 14.52], [-1.68, 1.18, 14.52], [-0.55, 6.95, 15.4], [-4.21, 0.07, 15.4], [-3.2, 1.55, 15.4], [-1.56, 5.47, 15.4], [-1.68, 1.18, 16.27], [-3.08, 5.84, 16.27], [-4.18, 2.99, 16.4], [-0.58, 4.03, 16.4], [-3.24, 0.52, 16.84], [-1.52, 6.5, 16.84], [-0.7, 2.33, 16.97], [-4.06, 4.69, 16.97], [-3.21, 3.44, 17.84], [-1.55, 3.58, 17.84], [-0.54, 5.06, 17.84], [-4.21, 1.96, 17.84], [-4.06, 4.69, 18.72], [-0.7, 2.33, 18.72], [-1.52, 6.5, 18.85], [-3.24, 0.52, 18.85], [-0.59, 4.03, 19.29], [-4.17, 2.99, 19.29], [-3.09, 5.84, 19.43], [-1.67, 1.18, 19.43], [-0.56, 6.94, 20.3], [-4.2, 0.08, 20.3], [-3.19, 1.54, 20.3], [-1.57, 5.48, 20.29], [-1.67, 1.15, 21.2], [-3.08, 5.86, 21.19], [-4.16, 2.99, 21.27], [-0.58, 4.04, 21.31], [-3.26, 0.57, 21.8], [-1.48, 6.45, 21.79], [-0.71, 2.33, 21.88], [-4.08, 4.68, 21.83], [-3.21, 3.48, 22.73], [-1.5, 3.62, 22.79], [-0.56, 5.17, 22.7], [-4.11, 1.91, 22.67], [-4.26, 4.73, 23.55], [-0.55, 2.37, 23.61], [-0.51, 4.04, 24.25], [-4.15, 3.03, 24.19], [-9.24, 3.04, 6.81], [-5.59, 3.97, 6.81], [-5.59, 2.41, 7.33], [-9.24, 4.59, 7.34], [-8.22, 3.44, 8.13], [-6.61, 3.57, 8.13], [-5.67, 5.17, 8.16], [-9.16, 1.84, 8.16], [-9.11, 4.7, 9.01], [-5.72, 2.31, 9.01], [-6.52, 6.45, 9.01], [-8.31, 0.56, 9.01], [-5.63, 4.02, 9.55], [-9.2, 2.99, 9.56], [-8.11, 5.89, 9.62], [-6.72, 1.13, 9.62], [-5.6, 6.93, 10.51], [-9.23, 0.08, 10.51], [-8.21, 1.53, 10.51], [-6.62, 5.48, 10.51], [-6.7, 1.17, 11.38], [-8.13, 5.85, 11.38], [-9.22, 2.99, 11.5], [-5.62, 4.03, 11.5], [-8.28, 0.52, 11.94], [-6.56, 6.5, 11.94], [-5.74, 2.33, 12.08], [-9.09, 4.69, 12.08], [-8.25, 3.44, 12.95], [-6.59, 3.58, 12.95], [-5.58, 5.06, 12.95], [-9.25, 1.96, 12.95], [-9.09, 4.69, 13.82], [-5.74, 2.33, 13.82], [-6.56, 6.5, 13.95], [-8.28, 0.52, 13.95], [-5.62, 4.03, 14.39], [-9.22, 2.99, 14.39], [-8.12, 5.84, 14.52], [-6.71, 1.18, 14.52], [-5.59, 6.95, 15.4], [-9.25, 0.07, 15.4], [-8.24, 1.55, 15.4], [-6.59, 5.47, 15.4], [-6.71, 1.18, 16.27], [-8.12, 5.84, 16.27], [-9.22, 2.99, 16.4], [-5.62, 4.03, 16.4], [-8.28, 0.52, 16.84], [-6.56, 6.5, 16.84], [-5.74, 2.33, 16.97], [-9.09, 4.69, 16.97], [-8.25, 3.44, 17.84], [-6.59, 3.58, 17.84], [-5.58, 5.06, 17.84], [-9.25, 1.96, 17.84], [-9.09, 4.69, 18.72], [-5.74, 2.33, 18.72], [-6.56, 6.5, 18.85], [-8.28, 0.52, 18.85], [-5.62, 4.02, 19.29], [-9.22, 3.0, 19.29], [-8.12, 5.84, 19.41], [-6.7, 1.17, 19.42], [-5.58, 6.93, 20.29], [-9.25, 0.06, 20.28], [-8.22, 1.54, 20.28], [-6.6, 5.46, 20.26], [-6.7, 1.13, 21.19], [-8.11, 5.84, 21.15], [-9.22, 3.02, 21.27], [-5.62, 3.95, 21.26], [-8.29, 0.51, 21.71], [-6.52, 6.4, 21.77], [-5.69, 2.26, 21.92], [-9.09, 4.71, 21.85], [-8.24, 3.46, 22.7], [-6.58, 3.52, 22.74], [-5.69, 5.09, 22.6], [-9.21, 1.96, 22.67], [-9.11, 4.73, 23.58], [-5.65, 2.29, 23.7], [-5.7, 4.04, 24.14], [-9.09, 2.98, 24.19], [-7.8, 4.23, 36.43], [-9.12, 5.83, 35.53], [-1.2, 5.03, 34.73], [-7.35, 4.98, 34.14], [-9.74, 2.12, 33.45], [-9.44, 5.53, 33.25], [-0.84, 3.88, 32.56], [-9.76, 0.37, 31.84], [-9.28, 2.72, 31.1], [-7.99, 4.5, 30.38], [-1.26, 3.27, 30.26], [-9.18, 6.23, 29.56], [-1.3, 5.07, 28.79], [-7.53, 5.11, 28.06], [-9.72, 2.2, 27.3], [-9.67, 5.54, 27.28], [-0.88, 3.92, 26.32], [-6.31, 5.19, 25.72], [-7.51, 1.09, 23.48], [-1.5, 1.01, 24.7], [-0.99, 6.57, 36.43], [-2.59, 1.15, 35.53], [-4.74, 0.35, 34.73], [-0.82, 0.3, 34.14], [-2.93, 4.46, 33.45], [-2.91, 0.85, 33.25], [-4.1, 6.22, 32.56], [-2.95, 2.71, 31.84], [-2.47, 5.06, 31.1], [-1.18, 6.84, 30.38], [-4.53, 5.61, 30.26], [-2.67, 1.59, 29.57], [-4.87, 0.42, 28.85], [-0.94, 0.4, 28.13], [-2.99, 4.41, 27.16], [-3.08, 0.83, 27.43], [-4.26, 6.26, 26.62], [-9.72, 0.34, 25.94], [-2.5, 4.39, 24.61], [-3.76, 6.49, 24.46], [-4.53, 1.89, 36.43], [-5.85, 3.49, 35.53], [-8.01, 2.69, 34.73], [-4.08, 2.64, 34.14], [-6.2, 6.8, 33.45], [-6.18, 3.19, 33.25], [-7.65, 1.54, 32.56], [-6.22, 5.05, 31.84], [-6.01, 0.38, 31.1], [-4.72, 2.16, 30.38], [-8.07, 0.93, 30.26], [-5.91, 3.91, 29.5], [-7.99, 2.77, 28.76], [-4.35, 2.71, 27.98], [-6.34, 7.02, 27.35], [-6.38, 3.36, 27.02], [-7.97, 2.04, 25.7], [-2.92, 2.44, 25.83], [-5.85, 0.75, 25.14], [-8.04, 6.19, 24.56]], "largest_force_eV_per_A": 0.084}, "notes_on_the_results": {"warnings": ["Alone, the slab of B has states deep in its gap, as a face that isn't fully reconstructed does. Its bare levels, the dipole and the work may therefore be far from a real surface's, and so may the line-up where the crystals hardly bond.", "The Fermi level has reached r²SCAN's own valence band, whose carriers hold it back, so the barriers are less sure. The edges are read just behind the relaxed atoms.", "A negative barrier's size isn't reliable, since the edges were corrected after the charge had settled, and the k-mesh misses the band's extremum. It means that there is little or no barrier, and that the other is about the gap.", "The joined cell has rearranged, moving an atom of Ni in Ni₃Se₂ by 2.9 Å, and another search could end elsewhere.", "The crystals have begun to react or mix, and the values include that. These atoms have lost at least half of their shortest bonds to their own crystal, and are bonded to the other: 1 Ni of Ni₃Se₂ (from Se to B) and 1 Se of Ni₃Se₂ (from Ni to B)."]}, "run_times": ["structure search with the learned potential PET-MAD and D3 (228 atoms): 651 s on 16 vCPUs (AMD EPYC).", "r²SCAN+rVV10 potentials and edges of a bulk crystal in our DFT code (12 atoms): 4 s on 16 vCPUs (AMD EPYC).", "HSE06 band edges of a bulk crystal in our DFT code (12 atoms): 7 s on 16 vCPUs (Intel Xeon).", "r²SCAN+rVV10 relaxation of a slab in our DFT code, 3 runs (60 to 228 atoms): 103 to 664 s each on 16 vCPUs (AMD EPYC, Intel Xeon).", "r²SCAN+rVV10 single point of a slab in our DFT code, 3 runs (60 to 228 atoms): 100 to 769 s each on 16 vCPUs (Intel Xeon)."]}